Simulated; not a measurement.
{"formula": "CaBi4Si3O13", "space_group": "P6_3", "property": "surface energy and band edges", "of": {"face": "(0 0 0 1)", "terminations": ["Ca, with 3 O at 0.61 Å beneath it as cut", "Bi, with 3 O at 0.25 Å beneath it as cut"]}, "method": {"name": "r²SCAN on a slab", "program": "dft"}, "notes": ["The slab's two sides differ, so its energy and stress are their means, and any pair of numbers is in the order of the terminations.", "The slab is bare and stoichiometric. A learned potential (PET-OMat) chose its cut.", "The values leave out spin–orbit coupling.", "The remaining notes are on the crystal's structure and ground state.", "With spin–orbit coupling a gap in r²SCAN is usually too narrow, so it needn't be nearer the real one than the gap without."], "caution": "Some of these results are doubtful; see the notes after them.", "structure": {"cell": {"a": 9.638, "c": 7.073}, "sites": [["Ca", "2b", "1/3", "2/3", -0.0031], ["Bi", "2b", "1/3", "2/3", 0.4762], ["Bi", "6c", 0.0167, 0.2409, 0.7284], ["Si", "6c", 0.0259, 0.6194, 0.7608], ["O", "2a", 0, 0, 0.1712], ["O", "6c", 0.0759, 0.7428, 0.9411], ["O", "6c", 0.0928, 0.7469, 0.5828], ["O", "6c", 0.1272, 0.5265, 0.7651], ["O", "6c", 0.1649, 0.5032, 0.2512]], "relaxed_in": "r²SCAN", "starting_structure": "a guess, made by putting other elements into another crystal's structure, and relaxing or resizing it with learned potentials", "slab": {"atoms": 126, "thickness_A": 21.2, "surface_cell": {"a": 9.64, "b": 9.64, "gamma": 120.0}}}, "values": {"mean_surface_energy_J_per_m2": null, "ionisation_energy_eV": null, "electron_affinity_eV": null}, "ground_state": {"method": "r²SCAN", "program": "dft", "energy_above_hull_meV_per_atom": 9, "magnetic_order": "none"}, "notes_on_the_results": {"notes": ["As cut, the slab has an electric field inside, from a polar cut or from charge that passes between its sides, and it wasn't relaxed. Another termination of this face needn't have one. Such a field tilts a slab's levels, and makes its energy depend on its thickness. So its figures are unreliable, and none is given as a value.", "The cut breaks 7.5 Ca–O (2.40 to 2.94 Å) and 3.7 Bi–O (2.26 Å) bonds per nm², besides 11.2 Bi–O (2.70 to 2.89 Å) contacts, for the two new faces together.", "The remaining notes are on the crystal's structure and ground state.", "The ground state's band edges weren't searched for again with spin–orbit coupling, so its gap with that may be too wide.", "Without spin–orbit coupling, a wide gap in r²SCAN of an oxide of Bi is typically within about 10% of the measured edge of absorption."], "on_the_method": {"known_error": "None applies, since it gives no value."}}, "run_times": {"this_property": ["The learned potential PET-OMat, first guess at the structure, which DFT may not use (42 atoms): 17 s on 4 vCPUs (AMD EPYC).", "The learned potential PET-OMat, screening and relaxations of candidate slabs, 6 runs: from 2.1 min (at most 128 atoms, 1 face) to 14 min (at most 200 atoms, 6 faces) on 16 vCPUs, summing to 33 min.", "r²SCAN single point, 19 runs: from 28 s (42 atoms, 48 k-points) to 27 min (210 atoms, 25 k-points, cell with vacuum) on 16 vCPUs, summing to 98 min.", "r²SCAN single point, 4 runs (42 atoms): from 50 s (3×3×3 k-mesh) to 2.1 min (30 k-points) on 4 vCPUs (Intel Xeon), summing to 5.9 min.", "r²SCAN single point (252 atoms, 18 k-points, cell with vacuum): 15 min on 32 vCPUs (Intel Xeon).", "r²SCAN relaxation in a fixed cell, 2 runs (6 k-points, cell with vacuum): 48 s (84 atoms, 9 steps) and 4.2 min (126 atoms, 10 steps) on 16 vCPUs.", "r²SCAN single point with band energies (126 atoms, 9 k-points, bands at 17 k-points, cell with vacuum): 2.8 min on 16 vCPUs (AMD EPYC).", "r²SCAN single point with band energies, 2 runs (42 atoms, bands at 1 k-point): 29 s (12 k-points) and 49 s (3×3×3 k-mesh) on 4 vCPUs (Intel Xeon).", "HSE06 single point with band energies (42 atoms, 12 k-points, bands at 1 k-point): 43 s on 16 vCPUs (AMD EPYC).", "Together these used 46 vCPU-hours.", "These runs were for 6 cuts of its faces together."]}}